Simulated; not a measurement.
{"material": "Fm-3m Ni(111) on Fm-3m NaI(110)", "family": "metals on semiconductors and insulators", "design": {"substrate": "NaI", "film": "Ni", "fit": 1}, "method": "One abrupt interface between two stoichiometric slabs in vacuum, at 0 K, with the film strained to the substrate. Indices are on the axes of each space group's standard setting. Each crystal was relaxed beforehand in r²SCAN+rVV10 in VASP. The learned potential PET-MAD ranked its faces and endings, and with D3 chose the arrangement, and but for magnetic metals and some other magnets set the film's thinning and inner displacements and each slab's far face, which DFT holds as they are. r²SCAN+rVV10 in our DFT code (PAW, 480 eV, dipole correction) relaxed up to 6 Å on each side of the interface, and the same atoms of each slab alone, for up to three pairs of endings. The values are those of the pair with the highest work of separation less the cost of its two cuts, which is the potential's less what the bare slabs gain in DFT. Band edges are those of the unstrained bulk crystals in HSE06, plus any spin–orbit shift from r²SCAN in VASP, lined up by the atoms' potentials in each slab's middle, and followed to the interface along any field there.", "check_against_measurements": {"summary": "The barriers were compared with published measurements on 249 pairs, whatever face was measured and with a pair's two barriers related by its measured gap, and were 0.45 eV off for electrons and 0.53 for holes (root mean square), with the largest misses on wide gaps. Their differences between two substrates under one metal beat predicting none, though for electrons only narrowly without the gaps of over 5 eV, but those between two metals on one substrate didn't: they were 0.44 eV off against 0.38, though 70% of those measured at 0.2 eV or more had the right sign. The works were compared with those of 62 pairs, mostly from liquid drops on ceramics or glass and then raised by 28% (the median by which the solid metals' calculated surface energies exceed their liquids' measured surface tensions), and were 0.76 J/m² too high on average, most of all on nitrides, SiC and diamond, and their differences were worse than predicting none (1.04 against 0.54 J/m²). The dipole is unchecked. Where two metals' barriers were calculated to differ by 0.65 eV or more, the measured difference was typically a third of that, so a ranking of metals is the calculation's, and may not hold in real contacts. The 25 electron barriers that were calculated at 0.6 eV or less, with 1.5 eV or more for holes, were 0.5 eV too low on average. About a fifth of the library was added after this comparison: most of its magnets, ordered alloys and semimetals, every crystal of over 24 atoms, and those with Pr, Nd or a noble gas. Eleven electron barriers with those metals, seven of them Cr's, were then 0.77 eV off, or 0.43 without Cr on BN, which was 2.2 eV too low. Three more were stopped unfinished.", "properties": {"electron barrier": {"bar": "missed, with an error in a change of substrate of 0.63 eV, against a bar of 0.40 and 1.31 for predicting no change", "least_change_taken_as_resolved": "0.65 eV"}, "hole barrier": {"bar": "missed, with an error in a change of substrate of 0.80 eV, against a bar of 0.40 and 1.71 for predicting no change", "least_change_taken_as_resolved": "0.8 eV"}}, "failed": {"a barrier's change between two metals on one substrate": "an error of 0.44 eV, against a bar of 0.40 and 0.38 for predicting no change", "work of separation": "an error in a change of 1.04 J/m², against a bar of 0.45 and 0.54 for predicting no change"}}, "known_limit": "Against measurements of liquid metals on crystals with a gap, this method's works of separation did worse than predicting no change. They are those of ideal, clean faces, and can be many times the measured ones, above all on diamond, SiC and nitrides. Our DFT code often warns that a k-mesh, which is shifted off Γ, lacks the crystal's symmetry. For 107 bulk crystals with that warning, the HSE06 gaps were within 0.1 eV of VASP's. Its effect on the slabs is untested.", "warnings": ["Nothing tests how far the two crystals would react in time, or whether this interface could be grown. Other faces, endings or oxygen contents can give very different values."], "substrate": {"formula": "NaI", "space_group": "Fm-3m", "lattice_lengths_A": [6.381, 6.381, 6.381], "face": "(110)", "cells_in_the_ending": 1, "outer_planes_before_relaxing": "NaI, NaI at 2.3 Å", "on_the_relaxed_bare_face": "each element's outermost atom lies at a depth of 0.0 Å for I and 0.3 Å for Na", "hse06_gap_eV": 4.47, "r2scan_rvv10_gap_without_spin_orbit_coupling_eV": 4.49, "spin_orbit_coupling_included": true, "bare_ionisation_energy_eV": 6.18, "bare_electron_affinity_eV": 1.71}, "film": {"formula": "Ni", "space_group": "Fm-3m", "lattice_lengths_A": [3.469, 3.469, 3.469], "face": "(111)", "cells_in_the_ending": 1, "outer_planes_before_relaxing": "Ni, Ni at 2.0 Å", "note": "The lattice lengths are the unstrained crystal's, and the bare levels the strained film's.", "bare_work_function_eV": 4.95}, "fit": "11 cells of Ni(111) on 2 of NaI(110), with [2-31] along [001], in 57.6 Å² and 98 atoms; the film is strained by +3.5% and −2.9% in the plane and −0.3% along its normal", "values": {"electron_barrier_eV": 1.57, "hole_barrier_eV": 2.9, "work_of_separation_J_per_m2": 0.69, "shortest_distance_across_A": 2.69, "interface_dipole_eV": 1.67}, "standard_errors": {}, "definitions": {"electron_barrier_eV": "The substrate's conduction edge less the Fermi level.", "hole_barrier_eV": "The Fermi level less the substrate's valence edge.", "work_of_separation_J_per_m2": "The energy to part the interface into two relaxed slabs, with the film still strained.", "shortest_distance_across_A": "The shortest distance between an atom of the substrate and one of the film.", "interface_dipole_eV": "How far joining raises the film's levels against the substrate's, from where a common vacuum level puts them."}, "search": ["the learned potential PET-MAD, with D3's dispersion, relaxed 32 placings, and has a work of separation of 0.87 J/m² for this one", "NaI ends, before relaxing and in one cell of its face, in NaI, NaI at 2.3 Å", "in the search, ferromagnetic Ni kept its bulk's structure throughout"], "other_endings": [], "bonding": "shortest distance across 2.69 Å (Ni–I, the film's atom first); contacts within 1.17 times their covalent radii and 0.7 Å of both atoms' shortest: Ni–I 6.9 per nm² at 2.69–2.84 Å, Ni–Na 8.7 per nm² at 2.71–3.27 Å", "structure": {"cell_A": [[0.0, 6.381, 0.0], [-9.024, 0.0, 0.0], [0.0, 0.0, 43.2]], "symbols": "Na I Na I Na I Na I Na I Na I Na I Na I Na I Na I Na I Na I Na I Na I Na I Na I Ni Ni Ni Ni Ni Ni Ni Ni Ni Ni Ni Ni Ni Ni Ni Ni Ni Ni Ni Ni Ni Ni Ni Ni Ni Ni Ni Ni Ni Ni Ni Ni Ni Ni Ni Ni Ni Ni Ni Ni Ni Ni Ni Ni Ni Ni Ni Ni Ni Ni Ni Ni Ni Ni Ni Ni Ni Ni Ni Ni Ni Ni Ni Ni Ni Ni", "substrate_atoms": 32, "positions_from_the_learned_potential_A": [[-2.26, 3.2, 7.78], [-2.25, 0.0, 7.52], [-4.51, 0.0, 9.71], [-4.51, 3.19, 9.84], [-2.26, 3.19, 12.06], [-2.26, 0.0, 12.06], [-4.51, 0.0, 14.31], [-4.51, 3.19, 14.31], [-2.26, 3.19, 16.57], [-2.26, 0.0, 16.57], [-4.53, 6.38, 18.73], [-4.52, 3.19, 18.87], [-2.24, 3.19, 20.97], [-2.28, 0.0, 21.0], [-4.49, 0.14, 23.14], [-4.38, 3.31, 23.35], [-6.77, 3.2, 7.78], [-6.77, 0.0, 7.52], [-9.02, 0.0, 9.71], [-0.0, 3.19, 9.84], [-6.77, 3.19, 12.06], [-6.77, 0.0, 12.06], [0.0, 0.0, 14.31], [0.0, 3.19, 14.31], [-6.77, 3.19, 16.57], [-6.77, 0.0, 16.57], [-9.02, 0.01, 18.73], [-9.0, 3.2, 18.88], [-6.74, 3.21, 21.07], [-6.77, 0.02, 21.07], [-0.08, 6.26, 23.08], [-0.02, 3.1, 23.35], [-4.43, 4.13, 35.68], [-3.33, 5.1, 33.69], [-3.06, 3.74, 31.69], [-4.43, 4.13, 29.69], [-3.33, 5.1, 27.7], [-3.06, 3.74, 25.7], [-6.07, 5.87, 35.68], [-4.97, 0.46, 33.69], [-4.7, 5.48, 31.69], [-6.07, 5.87, 29.69], [-4.97, 0.46, 27.7], [-4.7, 5.48, 25.7], [-5.25, 1.81, 35.68], [-4.15, 2.78, 33.69], [-3.88, 1.42, 31.69], [-5.25, 1.81, 29.69], [-4.15, 2.78, 27.7], [-3.88, 1.42, 25.7], [-8.53, 5.29, 35.68], [-7.43, 6.26, 33.69], [-7.16, 4.9, 31.69], [-8.53, 5.29, 29.69], [-7.43, 6.26, 27.7], [-7.16, 4.9, 25.7], [-7.71, 1.23, 35.68], [-6.61, 2.2, 33.69], [-6.34, 0.84, 31.69], [-7.71, 1.23, 29.69], [-6.61, 2.2, 27.7], [-6.34, 0.84, 25.7], [-6.89, 3.55, 35.68], [-5.79, 4.52, 33.69], [-5.52, 3.16, 31.69], [-6.89, 3.55, 29.69], [-5.79, 4.52, 27.7], [-5.52, 3.16, 25.7], [-1.96, 4.71, 35.68], [-0.87, 5.68, 33.69], [-0.6, 4.32, 31.69], [-1.96, 4.71, 29.69], [-0.87, 5.68, 27.7], [-0.6, 4.32, 25.7], [-1.14, 0.65, 35.68], [-0.05, 1.62, 33.69], [-8.8, 0.26, 31.69], [-1.14, 0.65, 29.69], [-0.05, 1.62, 27.7], [-8.8, 0.26, 25.7], [-0.32, 2.97, 35.68], [-8.25, 3.94, 33.69], [-7.98, 2.58, 31.69], [-0.32, 2.97, 29.69], [-8.25, 3.94, 27.7], [-7.98, 2.58, 25.7], [-3.6, 0.07, 35.68], [-2.51, 1.04, 33.69], [-2.24, 6.06, 31.69], [-3.6, 0.07, 29.69], [-2.51, 1.04, 27.7], [-2.24, 6.06, 25.7], [-2.78, 2.39, 35.68], [-1.69, 3.36, 33.69], [-1.42, 2.0, 31.69], [-2.78, 2.39, 29.69], [-1.69, 3.36, 27.7], [-1.42, 2.0, 25.7]], "relaxed_positions_A": [[-2.26, 3.2, 7.78], [-2.25, 0.0, 7.52], [-4.51, 0.0, 9.71], [-4.51, 3.19, 9.84], [-2.26, 3.19, 12.06], [-2.26, 0.0, 12.06], [-4.51, 0.0, 14.31], [-4.51, 3.19, 14.31], [-2.26, 3.19, 16.57], [-2.26, 0.0, 16.57], [-4.53, 6.38, 18.78], [-4.52, 3.19, 18.81], [-2.24, 3.19, 21.0], [-2.27, 0.0, 20.96], [-4.5, 0.11, 23.14], [-4.42, 3.28, 23.24], [-6.77, 3.2, 7.78], [-6.77, 0.0, 7.52], [-9.02, 0.0, 9.71], [-0.0, 3.19, 9.84], [-6.77, 3.19, 12.06], [-6.77, 0.0, 12.06], [0.0, 0.0, 14.31], [0.0, 3.19, 14.31], [-6.77, 3.19, 16.57], [-6.77, 0.0, 16.57], [-9.01, 0.01, 18.78], [-9.0, 3.2, 18.81], [-6.74, 3.22, 21.09], [-6.78, 0.02, 21.02], [-0.06, 6.3, 23.14], [-0.02, 3.13, 23.23], [-4.4, 4.22, 35.69], [-3.3, 5.19, 33.69], [-3.03, 3.84, 31.7], [-4.41, 4.16, 29.7], [-3.33, 5.08, 27.71], [-3.07, 3.72, 25.71], [-6.04, 5.96, 35.69], [-4.94, 0.55, 33.69], [-4.67, 5.58, 31.7], [-6.05, 5.91, 29.71], [-4.98, 0.45, 27.71], [-4.71, 5.46, 25.78], [-5.22, 1.9, 35.69], [-4.12, 2.87, 33.69], [-3.85, 1.52, 31.7], [-5.24, 1.84, 29.69], [-4.16, 2.78, 27.72], [-3.88, 1.37, 25.76], [-8.5, 5.38, 35.69], [-7.4, 6.35, 33.69], [-7.13, 5.0, 31.7], [-8.52, 5.32, 29.7], [-7.43, 6.25, 27.73], [-7.16, 4.9, 25.76], [-7.68, 1.32, 35.69], [-6.58, 2.29, 33.69], [-6.31, 0.93, 31.7], [-7.69, 1.27, 29.69], [-6.62, 2.2, 27.67], [-6.36, 0.79, 25.74], [-6.86, 3.64, 35.69], [-5.76, 4.61, 33.69], [-5.49, 3.26, 31.7], [-6.88, 3.58, 29.7], [-5.8, 4.5, 27.72], [-5.54, 3.12, 25.69], [-1.93, 4.8, 35.69], [-0.84, 5.77, 33.69], [-0.57, 4.42, 31.7], [-1.95, 4.74, 29.69], [-0.88, 5.65, 27.7], [-0.61, 4.3, 25.67], [-1.11, 0.74, 35.69], [-0.02, 1.71, 33.69], [-8.77, 0.35, 31.7], [-1.13, 0.68, 29.7], [-0.05, 1.62, 27.73], [-8.8, 0.22, 25.82], [-0.29, 3.06, 35.69], [-8.22, 4.03, 33.69], [-7.95, 2.68, 31.7], [-0.31, 3.01, 29.7], [-8.25, 3.93, 27.7], [-7.98, 2.54, 25.69], [-3.58, 0.16, 35.69], [-2.48, 1.13, 33.69], [-2.21, 6.16, 31.7], [-3.59, 0.11, 29.69], [-2.5, 1.04, 27.7], [-2.25, 6.03, 25.73], [-2.75, 2.48, 35.69], [-1.66, 3.45, 33.69], [-1.39, 2.1, 31.7], [-2.77, 2.43, 29.7], [-1.7, 3.36, 27.68], [-1.44, 1.94, 25.73]], "largest_force_eV_per_A": 0.04}, "run_times": ["structure search with the learned potential PET-MAD and D3 (98 atoms): 67 s on 16 vCPUs (Intel Xeon).", "r²SCAN+rVV10 potentials and edges of a bulk crystal in our DFT code (2 atoms): 7 s on 16 vCPUs (Intel Xeon).", "HSE06 band edges of a bulk crystal in our DFT code (2 atoms): 5 s on 16 vCPUs (AMD EPYC).", "r²SCAN+rVV10 relaxation of a slab in our DFT code, 3 runs (32 to 98 atoms): 15 to 1,242 s each on 16 vCPUs (AMD EPYC, Intel Xeon).", "r²SCAN+rVV10 single point of a slab in our DFT code (98 atoms): 827 s on 60 vCPUs (Intel Xeon).", "r²SCAN+rVV10 single point of a slab in our DFT code, 2 runs (32 to 66 atoms): 46 to 204 s each on 16 vCPUs (AMD EPYC, Intel Xeon)."]}